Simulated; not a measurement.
{"formula": "RaSb", "space_group": "P-62m", "property": "Bader charges", "method": {"name": "r²SCAN+rVV10, with Bader's analysis of the density", "program": "our DFT code", "known_error": "In our tests on over 100 crystals, our DFT code's and VASP's mean charges of an element differed by 0.01 e in the median, and by about 0.3 e at most, in perchlorates, where our DFT code's match a calculation with all the electrons."}, "notes": ["A Bader charge is not an oxidation state: in a salt it's usually smaller, and in an alloy it also counts how the atoms share the space.", "Our own script averages the atoms' charges, and gives any maximum of the density on a bond between two like atoms of a non-metal or metalloid to those atoms.", "The values leave out spin–orbit coupling.", "The remaining notes are on the crystal's structure and ground state.", "Nearly all the compounds of Ra from which the hull is built are copies of like elements' compounds, so a missing competing phase is likelier than usual.", "With spin–orbit coupling a gap in r²SCAN+rVV10 is usually too narrow, so it needn't be nearer the real one than the gap without."], "caution": "The crystal's structure or ground state is in some doubt; see the notes after the results.", "structure": {"cell": {"a": 9.521, "c": 7.094}, "sites": [["Ra", "3f", 0.3105, 0, 0], ["Ra", "3g", 0.6453, 0, 0.5], ["Sb", "2e", 0, 0, 0.2981], ["Sb", "4h", "1/3", "2/3", 0.2075]], "relaxed_in": "r²SCAN+rVV10", "starting_structure": "a guess, made by putting other elements into another crystal's structure, with its cell estimated from like compounds, by learned potentials and a fit to DFT's volumes"}, "values": {"mean_charges_e": {"Ra": 1.33, "Sb": -1.33}, "mean_basin_volumes_Å3": {"Ra": 37.7, "Sb": 55.2}}, "ground_state": {"method": "r²SCAN+rVV10", "program": "our DFT code", "energy_above_hull_meV_per_atom": 13, "magnetic_order": "none"}, "notes_on_the_results": {"notes": ["The remaining notes are on the crystal's structure and ground state.", "In r²SCAN+rVV10, a gap as narrow as this crystal's is often half the real one, or less."]}, "run_times": {"this_property": ["Our DFT code, r²SCAN+rVV10 single point with Bader charges (12 atoms, 96 k-points): 52 s on 4 vCPUs (AMD EPYC)."]}}